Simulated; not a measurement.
{"film": "amorphous Ga–Zn oxide (Ga:Zn = 1:2)", "defect": "an added H₂ molecule", "series": "H₂ molecules in amorphous Ga–Zn oxide (Ga:Zn = 1:2), from site to site", "method": "Plane-wave PAW DFT in our DFT code, at the one k-point (¼, ¼, ¼) and at the film's own fixed lattice. r²SCAN found the structures, with the middle of a smooth cutoff at 330 eV in the searches and then at 540 eV. HSE06, DD-PBE0 and HISS are single points at those structures, at 510 eV. DD-PBE0 has 1/ε∞ = 0.302 of exact exchange, by the film's calculated ε∞, and HISS is a double range-separated hybrid. An even number of electrons was relaxed without spin, and then tested for a lower magnetic state in r²SCAN, but in the hybrids only at saddles with a narrow gap. \"HSE06, relaxed\" is no single point, but has each structure converged again in HSE06. At each charge DFT relaxed starting structures about the site, and for a full shell that stayed there a learned potential proposed more. The lowest form at the site was taken, which needn't be the lowest in the cell. Where hops were searched, it then settled, step by step, into any lower minimum that it reaches with its electrons kept, either over less than 0.2 eV or, if that minimum is no hop away, by a way no higher than its lowest hop. Values are for the settled form unless they say otherwise. Only intact H₂ was searched, and a split pair may lie lower. Its turning is treated as a harmonic vibration, which is crude in a wide void. A hop moves an O or H by over 1.5 Å to another site, or changes what an H is bonded to. It keeps any trapped electrons at every minimum and saddle on its way, and in r²SCAN has a barrier back of at least 0.15 eV. Its barrier is r²SCAN's highest saddle over the start, with no zero-point energy or correction for images. Where it has several, those within 0.1 eV of that one were tested too, and some lower ones, as where its prefactor is large. Its rate adds the waiting time over any of them that lengthens the wait by a quarter or more in some method. An untested one may still be the slowest. A rate is along that one way, and counts no time in any minimum but the start. A hop's end may fall further. A single hop may be undone, so these aren't the activation energies of diffusion. Climbing-image nudged elastic bands (NEBs) ran towards the likeliest neighbouring minima. A saddle was sought at each hump, and any that converged was relaxed down both sides, until saddles, or NEBs with no hump, joined the two ends, or a few rounds had run. The lowest hops found are given, with each sort of end in turn. Rates are from harmonic transition-state theory with quantum modes and no thermal expansion, times Skodje and Truhlar's tunnelling factor for a parabolic barrier. A prefactor is one saddle's rate divided by exp(−barrier/kT), so it includes the zero-point energy, which the barrier leaves out. Every method's rate has r²SCAN's prefactor, in which any other mode within 15 cm⁻¹ of zero counts as 15. The modes are the whole cell's, at the lower cutoff. Structures and charges are r²SCAN's. In, Ga and Zn count as bonded to O within 2.65, 2.35 and 2.5 Å, and to H within 2.45, 2.2 and 2.25. A bond to O is broken or made if it passes that by 0.15 Å on both sides. Coordinates are in Å from the O, the vacant site, the H or the middle of two H.", "film's_making": "The film is modelled by 7 cubic, periodic and stoichiometric cells of 156 atoms, with no surface and no hydrogen of their own. A learned potential cooled each from a melt, at 30 K/ps from 1,900 to 700 K, at no pressure. Most compositions were cooled more slowly, but those like this one then tend to crystallise. 1 more of this film's cells was dropped for beginning to crystallise. r²SCAN relaxed the cells to zero pressure, though a cube keeps a shear stress of about 1 GPa, and aged them: it put a vacancy (neutral, and +2) or a proton at each O, or a hydride beside each metal atom, relaxed, undid that and relaxed again, and kept any form that was over 0.04 eV lower with no O–O or metal–metal bond. A wider search can still find lower ones. A sputtered or ALD film isn't made so, and its structure may differ.", "known_errors": "At 34 sites r²SCAN's search was repeated with twice the effort and another seed. Of their 50 lowest barriers, 37 stayed within 0.05 eV. The rest moved by a median of 24%, and three several-fold, mostly as the defect began in another form. At the full cutoff and with opposite finite differences, 12 hops' r²SCAN prefactors moved by 0.08 of a decade (root mean square; 20%), but the harmonic approximation itself wasn't tested. Converged again in cells eight times as large, in r²SCAN at the lower cutoff, 61 barriers moved by 0.10 eV (root mean square; 12% of their mean), and most where the defect rearranges the film widely. Nine more had saddles whose filled level lay over r²SCAN's conduction edge or within 0.3 eV of it, and at least four of those ionised. Even with their electrons kept at the defect, the nine fell by 25% on average (17% in HSE06 at those structures), and two by over 75%. At the same structures, 31 r²SCAN barriers differed in VASP by 0.05 eV (root mean square; 6%). Against the RPA at the same structures, 36 barriers of defects with H were on average 12% lower in r²SCAN, and 7 to 8% in HSE06 and DD-PBE0, while HISS's scattered by 12%. For 24 of bare vacancies, the root mean square difference was 5% in HSE06 and DD-PBE0, 10% in r²SCAN and 14% in HISS.", "lab_check": "We found no measured barrier or rate that is known to be this defect's, so these values are unchecked. Models of films' anneals and transistors' drift that were built on like calculations have missed their tests against measurements.", "cell": {"atoms": "Ga24 Zn48 O84", "side_Å": 12.61, "film's_density_g/cm³": 5.14}, "site": "cell 3, site 99, an O that was chosen beside its cell's widest void, but its defect then led to a lower form of the cell, in which it needn't be a typical one", "charges": [{"charge": "0", "start": {"hydrogen_is": "H₂", "hydrogen": [{"nearest_O_Å": 2.717, "other_H_Å": 0.749, "Bader_charge_e": -0.03}, {"nearest_O_Å": 2.478, "other_H_Å": 0.749, "Bader_charge_e": 0.02}]}, "search": "33 relaxations at neighbouring places, 32 NEBs and 32 saddles", "hops": [{"hop": "from H₂ to one H on metal and a hydroxyl", "saddles_on_the_way": 1, "H_moves_Å": [2.28, 1.72], "film's_change": {"furthest_move": "O by 1.16 Å", "move_over_0.5_Å": "2 O", "bonds_broken": "1 Zn–O"}, "saddle": {"its_unstable_mode_moves_most": "H", "hydrogen": [{"nearest_O_Å": 1.393, "next_O_Å": 2.43, "between_those_O_Å": 2.81, "nearest_O's_metals": "Ga at 1.84 Å (4 O), Zn at 2.07 Å (4 O), Zn at 2.41 Å (5 O)", "other_H_Å": 0.898, "Bader_charge_e": 0.35}, {"nearest_O_Å": 2.291, "its_metals": "Zn at 1.91 Å (4 O)", "other_H_Å": 0.898, "Bader_charge_e": -0.37}], "atoms_within_3.5_Å_of_the_moving_H_xyz": "H 0.00 0.00 0.00; H -0.26 0.74 0.44; O 0.43 -1.15 -0.66; O -0.81 0.92 -2.10; Zn -0.26 2.37 -0.56; Ga -0.01 -2.60 0.39; Zn 2.47 -0.83 -0.55; Zn -1.65 -0.81 -2.16; O 0.32 -0.33 2.89; Zn 0.08 1.58 2.54; O -1.53 -2.23 1.30; Zn 1.03 1.00 -2.71; O 3.03 -0.31 1.16; O 0.20 3.15 1.17; Ga -1.12 -1.41 2.87; Zn 2.04 -1.27 2.42; O 1.35 2.70 -1.75", "imaginary_wavenumber_cm⁻¹": 494}, "end": {"hydrogen_is": "one H on metal and a hydroxyl", "hydrogen": [{"nearest_O_Å": 0.97, "next_O_Å": 2.07, "between_those_O_Å": 2.8, "nearest_O's_metals": "Ga at 1.89 Å (4 O), Zn at 2.13 Å (4 O), Zn at 2.46 Å (5 O)", "other_H_Å": 2.249, "Bader_charge_e": 0.6}, {"nearest_O_Å": 2.817, "its_metals": "Zn at 1.68 Å (3 O), Zn at 1.69 Å (3 O)", "other_H_Å": 2.249, "Bader_charge_e": -0.44}]}, "end_over_the_start_eV": {"r²SCAN": -0.21, "HSE06": -0.27, "DD-PBE0": -0.26, "HISS": -0.25, "HSE06, relaxed": -0.27}, "barrier_eV": {"r²SCAN": 0.51, "HSE06": 0.52, "DD-PBE0": 0.53, "HISS": 0.59, "HSE06, relaxed": 0.52}, "barrier's_range_across_methods": {"eV": 0.08, "percent_of_their_mean": 14}, "repeats": [{"method": "Exact exchange with RPA correlation in our DFT code, on r²SCAN's orbitals, with a screening cutoff of 200 eV and at the same k-point and structures. The program warns of so coarse a mesh, but in one InGaZnO₄ cell a 2×2×2 one moved a level and two barriers by under 0.01 eV (about 1% of a barrier).", "barrier_eV": 0.7}], "zero-point_change_eV": 0.0, "rates": {"100 °C": {"prefactor_THz": 0.52, "log10_of_the_rate_per_second": {"r²SCAN": 4.8, "HSE06": 4.7, "DD-PBE0": 4.5, "HISS": 3.7, "HSE06, relaxed": 4.7}, "range_in_decades": 1.0, "H's_rate_over_D's": 1.9}, "250 °C": {"prefactor_THz": 0.31, "log10_of_the_rate_per_second": {"r²SCAN": 6.5, "HSE06": 6.5, "DD-PBE0": 6.4, "HISS": 5.8, "HSE06, relaxed": 6.5}, "range_in_decades": 0.7, "H's_rate_over_D's": 1.8}, "400 °C": {"prefactor_THz": 0.22, "log10_of_the_rate_per_second": {"r²SCAN": 7.5, "HSE06": 7.5, "DD-PBE0": 7.3, "HISS": 6.9, "HSE06, relaxed": 7.4}, "range_in_decades": 0.6, "H's_rate_over_D's": 1.7}}}, {"hop": "from H₂ to one H on metal and a hydroxyl", "saddles_on_the_way": 1, "H_moves_Å": [1.44, 1.52], "film's_change": {"furthest_move": "O by 1.05 Å", "move_over_0.5_Å": "2 O and 1 Zn", "bonds_broken": "2 Zn–O", "bonds_made": "3 Zn–O"}, "saddle": {"its_unstable_mode_moves_most": "H", "hydrogen": [{"nearest_O_Å": 2.251, "its_metals": "Zn at 1.82 Å (4 O)", "other_H_Å": 1.041, "Bader_charge_e": -0.42}, {"nearest_O_Å": 1.214, "next_O_Å": 2.61, "between_those_O_Å": 3.05, "nearest_O's_metals": "Ga at 1.91 Å (4 O), Zn at 1.99 Å (4 O), Zn at 2.02 Å (4 O)", "other_H_Å": 1.041, "Bader_charge_e": 0.44}], "atoms_within_3.5_Å_of_the_moving_H_xyz": "H 0.00 0.00 0.00; H 0.62 -0.81 -0.19; O -0.63 0.99 0.33; Zn 1.83 0.03 -1.26; Zn -1.22 0.33 2.15; Zn 0.83 2.34 0.45; O 2.42 0.89 0.41; O 0.62 1.20 -2.32; Ga -1.93 1.69 -0.87; O 0.63 -0.01 2.86; Zn 2.25 -0.65 1.77; O -2.28 -1.21 1.70; O 1.39 -1.40 -2.79", "imaginary_wavenumber_cm⁻¹": 845}, "end": {"hydrogen_is": "one H on metal and a hydroxyl", "hydrogen": [{"nearest_O_Å": 2.73, "its_metals": "Zn at 1.67 Å (3 O), Zn at 1.74 Å (4 O)", "other_H_Å": 2.061, "Bader_charge_e": -0.43}, {"nearest_O_Å": 0.97, "next_O_Å": 2.57, "between_those_O_Å": 2.95, "nearest_O's_metals": "Ga at 1.94 Å (4 O), Zn at 2.06 Å (4 O), Zn at 2.20 Å (5 O)", "other_H_Å": 2.061, "Bader_charge_e": 0.59}]}, "end_over_the_start_eV": {"r²SCAN": 0.19, "HSE06": 0.18, "DD-PBE0": 0.21, "HISS": 0.31, "HSE06, relaxed": 0.18}, "barrier_eV": {"r²SCAN": 0.66, "HSE06": 0.68, "DD-PBE0": 0.71, "HISS": 0.83, "HSE06, relaxed": 0.68}, "barrier's_range_across_methods": {"eV": 0.17, "percent_of_their_mean": 24}, "zero-point_change_eV": -0.03, "rates": {"100 °C": {"prefactor_THz": 5.2, "log10_of_the_rate_per_second": {"r²SCAN": 3.8, "HSE06": 3.5, "DD-PBE0": 3.1, "HISS": 1.5, "HSE06, relaxed": 3.5}, "range_in_decades": 2.3, "H's_rate_over_D's": 2.9}, "250 °C": {"prefactor_THz": 2.2, "log10_of_the_rate_per_second": {"r²SCAN": 6.0, "HSE06": 5.8, "DD-PBE0": 5.5, "HISS": 4.3, "HSE06, relaxed": 5.7}, "range_in_decades": 1.6, "H's_rate_over_D's": 2.5}, "400 °C": {"prefactor_THz": 1.3, "log10_of_the_rate_per_second": {"r²SCAN": 7.2, "HSE06": 7.0, "DD-PBE0": 6.8, "HISS": 5.9, "HSE06, relaxed": 7.0}, "range_in_decades": 1.3, "H's_rate_over_D's": 2.2}}}, {"hop": "H₂ moves to another place", "saddles_on_the_way": 1, "H_moves_Å": [4.37, 4.07], "film's_change": {"furthest_move": "Zn by 1.21 Å", "move_over_0.5_Å": "2 Zn", "bonds_broken": "2 Zn–O", "bonds_made": "2 Zn–O"}, "saddle": {"its_unstable_mode_moves_most": "H", "hydrogen": [{"nearest_O_Å": 2.34, "its_metals": "Zn at 2.23 Å (4 O)", "other_H_Å": 0.749, "Bader_charge_e": -0.07}, {"nearest_O_Å": 2.126, "its_metals": "Zn at 2.21 Å (4 O)", "other_H_Å": 0.749, "Bader_charge_e": 0.06}], "atoms_within_3.5_Å_of_the_moving_H_xyz": "H 0.00 0.00 0.00; H -0.06 0.46 -0.59; Zn 1.64 -0.76 -1.30; O -1.80 0.91 1.19; Zn -1.49 -0.88 1.59; O 1.17 -2.27 -0.32; O 1.27 0.93 -2.17; Zn -0.78 2.43 1.42; O -1.90 -2.29 0.40; O 2.98 0.36 -0.28; Ga -0.41 -3.11 -0.25; Zn -2.95 1.12 -0.31; O -0.06 -1.46 2.94; O -0.60 3.44 -0.17", "imaginary_wavenumber_cm⁻¹": 239}, "end": {"hydrogen_is": "H₂", "hydrogen": [{"nearest_O_Å": 2.447, "other_H_Å": 0.747, "Bader_charge_e": -0.04}, {"nearest_O_Å": 2.075, "other_H_Å": 0.747, "Bader_charge_e": 0.02}]}, "end_over_the_start_eV": {"r²SCAN": 0.95, "HSE06": 0.93, "DD-PBE0": 0.89, "HISS": 0.8, "HSE06, relaxed": 0.93}, "barrier_eV": {"r²SCAN": 1.16, "HSE06": 1.15, "DD-PBE0": 1.09, "HISS": 0.98, "HSE06, relaxed": 1.15}, "barrier's_range_across_methods": {"eV": 0.18, "percent_of_their_mean": 16}, "zero-point_change_eV": 0.12, "rates": {"100 °C": {"prefactor_THz": 0.015, "log10_of_the_rate_per_second": {"r²SCAN": -5.6, "HSE06": -5.4, "DD-PBE0": -4.5, "HISS": -3.1, "HSE06, relaxed": -5.4}, "range_in_decades": 2.4, "H's_rate_over_D's": 1.3}, "250 °C": {"prefactor_THz": 0.026, "log10_of_the_rate_per_second": {"r²SCAN": -0.8, "HSE06": -0.7, "DD-PBE0": -0.1, "HISS": 0.9, "HSE06, relaxed": -0.7}, "range_in_decades": 1.7, "H's_rate_over_D's": 1.3}, "400 °C": {"prefactor_THz": 0.034, "log10_of_the_rate_per_second": {"r²SCAN": 1.8, "HSE06": 1.9, "DD-PBE0": 2.4, "HISS": 3.2, "HSE06, relaxed": 1.9}, "range_in_decades": 1.3, "H's_rate_over_D's": 1.4}}}]}], "note_on_the_runs": "A run of rough relaxations has up to four, with the time of all and the steps of the longest.", "run_times": ["rough r²SCAN relaxations of a search, in our DFT code, 27 runs (158 atoms): 124 to 2,268 s each on 4 vCPUs (AMD EPYC, Intel Xeon).", "rough r²SCAN bands, with their saddles and descents, in our DFT code, 62 runs (158 atoms): 213 to 6,390 s each on 4 vCPUs (AMD EPYC, Intel Xeon).", "rough r²SCAN bands, with their saddles and descents, in our DFT code, 7 runs (158 atoms): 1,174 to 3,715 s each on 8 vCPUs (AMD EPYC 9755, Intel Xeon).", "rough r²SCAN relaxations of a search, in our DFT code, 9 runs (158 atoms): 99 to 805 s each on 8 vCPUs (AMD EPYC 9755).", "rough r²SCAN bands, with their saddles and descents, in our DFT code, 32 runs (158 atoms): 11 to 118 s each on one H100.", "r²SCAN saddle search and single point, in our DFT code, 3 runs (158 atoms): 13 to 20 s each on one H100.", "single points in HSE06, DD-PBE0, HISS, with the search for lower states, in our DFT code, 6 runs (158 atoms): 35 to 42 s each on one H100.", "HSE06 saddle search and single point, in our DFT code, 3 runs (158 atoms): 23 to 37 s each on one H100.", "r²SCAN relaxation and single point, in our DFT code, 3 runs (158 atoms): 12 to 14 s each on one H100.", "HSE06 relaxation and single point, in our DFT code, 3 runs (158 atoms): 25 to 28 s each on one H100.", "the whole cell's rough r²SCAN force constants, by finite differences, in our DFT code, 4 runs (158 atoms): 155 to 195 s each on one H100.", "single point with r²SCAN, then the RPA, in our DFT code, 2 runs (158 atoms): 78 to 79 s each on one H100."]}